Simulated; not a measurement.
{"reaction": "Rh(CH2CHCH2)(CO)2 + GeH4 → RhH(CH2CHCH2)(GeH3)(CO)2", "what": "Oxidative addition in the gas: the metal inserts into the Ge–H bond of GeH4.", "abbreviations": {"CH2CHCH2": "allyl"}, "about": "One reaction of two uncharged molecules in the gas. The first is a precursor for atomic layer or chemical vapour deposition, a fragment of one or the product of its earlier exchanges, and the other a co-reactant, etchant, by-product or radical that it may meet. Such reactions run where doses overlap, and are only analogues of those on a surface. The reaction was listed by rule, so the same pair may react faster in another way, and its molecules may never have been made. Each is taken as a monomer, though some, such as BH3 and many of Al's, dimerise. Formulas show which atoms are joined, and no multiple bonds.", "method": {"program": "PySCF 2.15.1, in Gaussian basis sets with density fitting. Elements beyond Kr have scalar-relativistic core potentials, and lighter ones no relativity.", "search": "The learned potential OrbMol-v2 searched each molecule's shapes, conformers and spins. It sought the path from random guesses with the bonds half made, and by drawing the free molecules together, and followed each saddle down on both sides. Isomers of one complex are taken to interconvert freely.", "structures": "The lowest few forms of each molecule and the lowest path's saddles were relaxed in ωB97X-D3(BJ), in def2-TZVP with def2-SVP on C and H. So were that path's intermediates, and the reactants' complex and the deepest one where the potential binds them by over 34 kJ/mol, in one whole spin. That functional also gave the harmonic vibrations (by finite differences), the dipoles, the Mayer bond orders and the Hirshfeld charges, whose free atoms are spherical, spin-restricted Hartree–Fock ones.", "energies": "Single points on those structures in def2-TZVPD, with no counterpoise correction. ωB97M-V is the main method, and each molecule has the spin that is lowest in it. Open shells are unrestricted, and so is a singlet saddle, pair's complex or molecule with a partly filled d shell, where ωB97X-D3(BJ) finds that lower. Those states were tested for stability only in that functional, from which the others start. The d⁰ molecules of Cr, Ru and Os were tested too, unless a doubt says otherwise, but are taken as open shells only where all four functionals prefer that by 8 kJ/mol or more, since exact exchange favours it. Other singlet molecules are restricted and untested. r²SCAN has no exact exchange, and usually puts barriers too low. Spin–orbit coupling is left out, but for the levels of free O, OH and halogen atoms, which are from separate first-order PBE0 runs in our DFT code.", "CCSD(T)": "On restricted Hartree–Fock orbitals with a frozen core, in def2-TZVPP, plus MP2's change on going to def2-QZVPP. It isn't extrapolated to a complete basis. Transition metals' outer s and p shells, and the d shells of Ga to Br and In to I, are correlated in these valence bases with no counterpoise correction, which overbinds their saddles and complexes (by up to 26 kJ/mol, or 39%, in a few tests in MP2).", "thermal_terms": "Ideal gases at 1 bar, of rigid rotors with unscaled harmonic vibrations, each in one conformer. The entropy of modes under about 100 cm⁻¹ is damped by Grimme's formula. All the methods share these terms.", "rates": "Transition-state theory from the free reactants over each saddle, with Eckart's tunnelling. That is in series with their meeting, as hard spheres 5 Å across, and with the products' parting, by detailed balance with such a meeting (or for a single product, with its falling apart at kT/h). They're forward rates, in the limit of high pressure, with any complex in a steady state. An error of 10 kJ/mol changes one eightfold at 300 °C. The shared entropies' error can be tenfold too, and isn't in the spread."}, "known_errors": ["Against measurements on small molecules, ωB97M-V missed three of our five marks. Its reaction enthalpies are off by 7 kJ/mol on average (8%) in 27 cases with no transition metal, which passed, and by 20 (24%) in 14 with one, which missed. Its 16 rates of abstraction are off threefold on average, which passed. Its 12 other rates are off twentyfold, and their changes between like cases by 106%, which missed. The worst are its only two of transition metals: Ti(NMe2)4 with NH3 is ten million times too slow, for no known reason, and Fe(CO)4 with H2, which changes spin, 20,000 times too fast. Its 20 activation energies are off by 7 kJ/mol (42%), which missed. In that order CCSD(T), which lacks that Ti case, is off by 6%, 16%, elevenfold, eightfold and 21%. Four more cases have no calculated rate. Nearly all the rates are of silanes and germanes, and none is of Mo, W, Ru, Rh or Ir, nor of an exchange between centres, a silylation, an addition to an oxo or a transfer of O.", "In 47 random cases with a rate, most of them small, a separate search from other random starts gave one over ten times higher in 1 (2%), by 300,000 times, and over ten times lower in 2.", "DFT refines only the potential's lowest saddle for a stage, unless that fails. "], "molecules": {"Rh(CH2CHCH2)(CO)2": {"spin": "singlet", "charges_e": ["Rh +0.16"], "dipole_D": 2.03, "symmetry_number": 1}, "GeH4": {"spin": "singlet", "reacting_bonds": ["Ge–H 1.53 Å, order 0.96"], "charges_e": ["Ge +0.24"], "dipole_D": 0.0, "symmetry_number": 12}, "RhH(CH2CHCH2)(GeH3)(CO)2": {"search": "This form is from a further search, which started from a minimum that was met in seeking a path to it. It's 4 kJ/mol under the first search's in ωB97M-V, from which the path was sought.", "spin": "singlet", "reacting_bonds": ["Rh–Ge 2.42 Å, order 0.80", "Rh–H 1.58 Å, order 0.80"], "charges_e": ["Rh +0.23"], "dipole_D": 2.97, "symmetry_number": 1}}, "the_parted_bond_in_the_product": "Ge–H 2.45 Å, order 0.08", "reaction_enthalpy_at_298_K_kJ_mol": {"ωB97M-V": -21.7, "PW6B95-D3(BJ)": -8.8, "PBE0-D3(BJ)": -21.3, "r²SCAN-D4": -25.4, "CCSD(T)": -26.5, "range": "17.7 kJ/mol, 85% of their mean size", "signs": "agree"}, "of_which_zero_point_kJ_mol": 8.7, "reaction_entropy_at_298_K_J_mol_K": -143.9, "ωB97M-V_reaction_free_energy_at_1_bar_kJ_mol": {"100 °C": 32.4, "200 °C": 47.3, "300 °C": 62.0, "400 °C": 76.6}, "paths": [{"whole_spin": "singlet", "tries": 160, "path": "The lowest found. A lower one may exist.", "stages": [{"saddle_between": "an intermediate with both the old and the new bonds and the product, by descents in DFT", "imaginary_mode_cm-1": "89i", "enthalpy_over_the_free_reactants_at_298_K_kJ_mol": {"ωB97M-V": 7.9, "PW6B95-D3(BJ)": 16.3, "PBE0-D3(BJ)": 3.5, "r²SCAN-D4": 1.2, "CCSD(T)": 0.1, "range": "16.2 kJ/mol, of values near zero", "signs": "too near zero to tell"}, "of_which_zero_point_kJ_mol": 5.8, "entropy_at_298_K_J_mol_K": -150.3, "parting": ["Ge–H 1.71 Å, order 0.53"], "forming": ["Rh–Ge 2.59 Å, order 0.49", "Rh–H 1.72 Å, order 0.43"], "charge_on_the_first_reactants_atoms_e": 0.07, "structure_Å": "Rh 0.00 0.00 0.00; C 1.13 -0.97 1.55; H 1.90 -0.28 1.90; H 0.60 -1.50 2.35; C 1.34 -1.65 0.31; H 0.87 -2.62 0.12; C 1.91 -0.92 -0.74; H 1.93 -1.35 -1.75; H 2.68 -0.17 -0.53; C -0.68 0.50 -1.73; O -1.06 0.79 -2.76; C -1.69 -0.58 0.73; O -2.67 -0.91 1.19; Ge -0.12 2.26 1.26; H -0.46 1.75 2.66; H 0.93 1.43 0.20; H -1.33 2.95 0.62; H 0.95 3.36 1.46"}]}], "rates": {"°C": [100, 200, 300, 400], "log10_rate_constant_cm3_per_molecule_and_s": {"ωB97M-V": [-15.4, -15.1, -14.8, -14.6], "PW6B95-D3(BJ)": [-16.6, -16.0, -15.6, -15.2], "PBE0-D3(BJ)": [-14.8, -14.6, -14.4, -14.3], "r²SCAN-D4": [-14.5, -14.3, -14.2, -14.1], "CCSD(T)": [-14.3, -14.2, -14.1, -14.0], "range": [2.3, 1.8, 1.5, 1.2]}, "ωB97M-V_log10_chance_per_collision": [-5.9, -5.6, -5.4, -5.2], "ωB97M-V_limited_at_300_°C_by": "a saddle", "ωB97M-V_tunnelling_factor_at_the_highest_saddle": [1.0, 1.0, 1.0, 1.0]}, "doubts": ["A single product has to lose its energy in collisions, so at a reactor's low pressure the rate can be far lower, or the product may fall apart in another way.", "Some of these results are doubtful; see the notes after them."], "notes_on_the_results": {"doubts": ["In ωB97X-D3(BJ) RhH(CH2CHCH2)(GeH3)(CO)2 has a singlet form at least 37 kJ/mol lower, in which a new C–H bond has formed and a ligand has left the Rh, so it may not last.", "In DFT the singlet path stops at an intermediate, and the rest of the way wasn't followed, so a higher saddle may have been missed."]}, "run_times": ["search over shapes, conformers and spins, with the learned potential OrbMol-v2, 3 runs (5 to 18 atoms): 10 to 71 s each on 4 vCPUs (AMD EPYC, Intel Xeon).", "ωB97X-D3(BJ) relaxations and vibrations, and single points in four functionals, in PySCF, 2 runs (13 to 18 atoms): 844 to 3,525 s each on 8 vCPUs (AMD EPYC, Intel Xeon).", "ωB97X-D3(BJ) relaxations and vibrations, and single points in four functionals, in PySCF (5 atoms): 24 s on 4 vCPUs (AMD EPYC).", "search for a reaction's path, with the learned potential OrbMol-v2, 2 runs (18 atoms): 956 to 1,165 s each on 16 vCPUs (AMD EPYC).", "ωB97X-D3(BJ) saddle search and vibrations, and single points in four functionals, in PySCF (18 atoms): 4,600 s on 8 vCPUs (Intel Xeon).", "CCSD(T) in a triple-zeta basis, and MP2 in that and a quadruple-zeta one, in PySCF, 2 runs (18 atoms): 8,025 to 9,369 s each on 32 vCPUs (AMD EPYC).", "CCSD(T) in a triple-zeta basis, and MP2 in that and a quadruple-zeta one, in PySCF (13 atoms): 2,794 s on 16 vCPUs (AMD EPYC).", "CCSD(T) in a triple-zeta basis, and MP2 in that and a quadruple-zeta one, in PySCF (5 atoms): 44 s on 4 vCPUs (AMD EPYC).", "ωB97X-D3(BJ) relaxations and vibrations, and single points in four functionals, in PySCF (18 atoms): 1,998 s on 16 vCPUs (AMD EPYC)."]}